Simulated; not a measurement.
{"series": "Pairs of a vacancy of Sn with a defect on a site of O in rutile SnO2, at the charge -2", "what_changes": "the partner", "about": "These values are gathered from the members' own records, and the series may have further members that aren't given here. A pair of members is compared in the methods that have both. The methods disagree on it if two put it in opposite orders, each by more than any stated margin, and it's otherwise too close to tell if one is within that margin. Signs are counted likewise. A percentage is null where the mean size is within the margin. Agreement between methods doesn't show that they're right.", "quantities": [{"quantity": "the relaxation volume with the Fermi level tied to the valence band's edge, in Å³", "methods_and_checks": ["Plane-wave PAW DFT, from supercells' stresses, with each method on its own lattice. Against measurements, and as a share of their mean size, HSE06 missed the volumes of 12 dopants in Si, Ge, GaAs and diamond by 20% on average, the pressure shifts of 16 levels in Si, Ge, GaAs and InP by 19%, and the traceless dipoles of 6 defects in Si and diamond by 26%, with every clear sign right. Most of those levels' shifts are largely the band's own. No other host was checked, and so no oxide or nitride."], "members": [{"member": "F on a site of O", "HSE06": 8.1, "DD-r²SCAN": 7.2, "r²SCAN": 6.9}, {"member": "a vacancy of O", "HSE06": 7.4, "DD-r²SCAN": 6.5, "r²SCAN": 6.6}], "agreement": {"margin": 0.7, "all methods": {"on_each_member's_sign": {"agree": 2, "disagree": 0}, "on_each_pair's_order": {"agree": 0, "disagree": 0, "too_close_to_tell": 1}}, "DD-r²SCAN against HSE06": {"on_each_member's_sign": {"agree": 2, "disagree": 0}, "on_each_pair's_order": {"agree": 0, "disagree": 0, "too_close_to_tell": 1}, "mean_difference": -0.9, "mean_absolute_difference_as_percent_of_the_mean_size": 11.6, "mean_absolute_difference_in_changes_between_members_as_percent_of_their_mean_size": null}, "r²SCAN against HSE06": {"on_each_member's_sign": {"agree": 2, "disagree": 0}, "on_each_pair's_order": {"agree": 0, "disagree": 0, "too_close_to_tell": 1}, "mean_difference": -1.0, "mean_absolute_difference_as_percent_of_the_mean_size": 12.9, "mean_absolute_difference_in_changes_between_members_as_percent_of_their_mean_size": null}}}]}